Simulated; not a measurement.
{"formula": "RaGeN2", "space_group": "Cmce", "property": "orbital make-up of the electronic states", "method": {"name": "r²SCAN, with Löwdin's projections of the states", "program": "our DFT code", "known_error": "In our tests on 61 crystals, our DFT code and VASP agreed within 0.05 eV on a centre and 1 point on a share nine times in ten, but another choice of orbitals often changes a share by 10 to 60% of itself, and typically moves a centre by 0.1 eV, or by 0.3 for an early metal's d and 0.7 for a metal's p."}, "notes": ["Our DFT code projects the states on free atoms' orbitals, made orthogonal by Löwdin's method, and our own script averages over energy, so counts and shares are approximate.", "A shell's centre is the mean energy of the middle 80% of its filled states, over all its element's atoms, and its marks are the means around their 10% and 90% points. Its count includes its share of the bonds, so a formally empty shell has one too.", "What a shell has below the lowest energy that is counted, as in the 2s bands of N, O and F, is left out, so its count can be short.", "Energies are from the valence-band top, and states are counted down to −12 eV, or −17 for Ge 4s. A shell may have gaps between its marks, so its centre is a mean and needn't be a level. Weight in a distant band can pull a mark far out, and the centre too.", "The shares of the highest filled and the lowest empty state are means over any states that are degenerate with them. Those within 0.3 eV can differ, since a flatter band nearby can outweigh that state.", "The empty d shell of Ra is projected on for the shares, and not for the counts.", "The d shell of Ra is wide enough to take in part of the neighbours' states, so its weight in the filled states can be too high.", "The values leave out spin–orbit coupling.", "The remaining notes are on the crystal's structure and ground state.", "Nearly all the compounds of Ra from which the hull is built are copies of like elements' compounds, so a missing competing phase is likelier than usual.", "The gap in r²SCAN is typically 20 to 30% too narrow, by our tests."], "caution": "Some of these results are doubtful; see the notes after them.", "values": {"filled_shells": {"Ge 4s": {"electrons_per_atom": 1.0, "centre_eV": -10.35, "lower_mark_eV": -16.3, "upper_mark_eV": -4.9}, "Ge 4p": {"electrons_per_atom": 1.3, "centre_eV": -3.66, "lower_mark_eV": -7.0, "upper_mark_eV": -1.9}, "N 2p": {"electrons_per_atom": 4.5, "centre_eV": -1.98, "lower_mark_eV": -5.8, "upper_mark_eV": -0.3}}, "shares_within_0.3_eV_of_the_valence_band_top_percent": {"N 2p": 90, "Ra 6d": 4, "the rest": 5}, "shares_within_0.3_eV_of_the_conduction_band_bottom_percent": {"N 2p": 12, "Ra 6d": 11, "Ge 4s": 4, "Ge 4p": 2, "the rest": 72}, "shares_of_the_highest_filled_state_percent": {"N 2p": 90, "Ra 6d": 2, "the rest": 7}, "shares_of_the_lowest_empty_state_percent": {"Ra 6d": 9, "N 2p": 8, "Ge 4s": 4, "Ge 4p": 2, "the rest": 78}}, "structure": {"cell": {"a": 5.877, "b": 12.041, "c": 7.902}, "sites": [["Ra", "8f", 0, 0.1686, 0.0695], ["Ge", "8f", 0, 0.0525, 0.6444], ["N", "8e", 0.25, 0.3854, 0.25], ["N", "8f", 0, 0.1005, 0.4131]], "relaxed_in": "r²SCAN", "starting_structure": "a guess, made by putting other elements into another crystal's structure, with its cell estimated from like compounds, by learned potentials and a fit to DFT's volumes"}, "ground_state": {"method": "r²SCAN", "program": "our DFT code", "energy_above_hull_meV_per_atom": 0, "magnetic_order": "none"}, "notes_on_the_results": {"notes": ["The rest of the states lies in shells that aren't named, such as most elements' outer s, or in no orbital, as between the atoms. At the conduction-band bottom it is so large that the named shells are a poor description. Most metals' empty p shells aren't projected on, so their neighbours' counts and shares take in part of that weight."]}, "run_times": {"this_property": ["Our DFT code, r²SCAN single point with density of states, 2 runs (16 atoms, 100 k-points, 847-point k-mesh for the density of states): 23 to 32 s each on 16 vCPUs.", "Of these, the runs added for the analysis of the shells (methods run: r²SCAN) used 8.5 vCPU-minutes.", "Of these, the runs added for the analysis of the band edges (methods run: r²SCAN) used 6.1 vCPU-minutes.", "A calculation may also rest on runs that weren't added for it."]}}